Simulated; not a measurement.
{"formula": "AgRhSnS4", "space_group": "Imma", "property": "lattice thermal conductivity", "of": {"temperature_K": 300}, "method": {"name": "the phonons' Boltzmann equation with three-phonon, four-phonon and isotope scattering, and wave-like tunnelling between branches, on forces from r²SCAN", "program": "The DFT code, phono3py 4.13 and FourPhonon 1.3, with our own scripts for the force constants", "known_error": "In our test of r²SCAN near 300 K on 44 crystals that are bonded in three dimensions, it lay typically 13% above single crystals' measured values and 50% above polycrystals', and one in ten was off by a factor of 2."}, "notes": ["The crystal is taken as perfectly ordered, and any mixing of its elements on one kind of site, as in a solid solution, would usually lower the conductivity, and greatly if their masses differ widely.", "The conductivity is a mean over directions, for the perfect lattice as it is at 0 K, whether or not that survives to this temperature.", "The force constants were fitted to the forces in 100 randomly displaced supercells, with Born charges found by perturbation theory with r²SCAN.", "The strongest bonds set the cubic forces' share, which says little of a loosely held atom.", "The carriers' medians are weighted by the heat that each mode carries, and that of the free path needn't be the product of the other two. These medians follow whichever modes still carry the heat, so more scattering can raise them.", "Branches are counted from the lowest at each wavevector.", "The phonons' mesh has 630 wavevectors, and a listed mode's share of the heat is that of all its equivalent wavevectors together. The modes nearest Γ also stand for the longer waves that the mesh misses, so their shares, and those of the lowest frequencies, depend on the mesh.", "Tunnelling between branches is in the conductivity, and is left out of the shares of the heat and of the medians.", "An element's sites are numbered in the order in which the structure lists them.", "Wavevectors q are in the reciprocal axes of the conventional cell.", "The values leave out spin–orbit coupling.", "The remaining notes are on the crystal's structure and ground state.", "r²SCAN puts Cu's and Ag's filled d levels too high, so such a compound's gap is typically 0.6 to 1.1 eV too narrow, and can close."], "structure": {"cell": {"a": 7.308, "b": 7.472, "c": 10.41}, "sites": [["Ag", "4e", 0, 0.25, 0.6405], ["Rh", "4c", 0.25, 0.25, 0.25], ["Sn", "4a", 0, 0, 0], ["S", "8h", 0, 0.041, 0.2434], ["S", "8i", 0.242, 0.25, 0.0204]], "relaxed_in": "r²SCAN", "starting_structure": "a guess, made by putting other elements into another crystal's structure, and relaxing or resizing it with learned potentials"}, "values": {"conductivity_W_per_m_K": 4.5, "conductivity_by_axis_W_per_m_K": {"a": 4.7, "b": 4.6, "c": 4.2}, "isotopically_pure_conductivity_W_per_m_K": 4.5, "conductivity_in_100_nm_grains_W_per_m_K": 2.6, "conductivity_by_axis_within_one_100_nm_grain_W_per_m_K": {"a": 2.8, "b": 2.7, "c": 2.2}, "frequency_below_which_heat_is_carried_in_100_nm_grains_cm-1": {"50%": 56, "90%": 201}, "percent_of_heat_by_the_lowest_three_branches_in_100_nm_grains": 54, "lattice_thermal_diffusivity_mm2_per_s": 2.4, "isochoric_heat_capacity_MJ_per_m3_K": 1.83, "heat_carriers": {"median_free_path_nm": 69, "median_speed_km_per_s": 2.3, "median_lifetime_ps": 26, "percent_of_heat_capacity_that_carries_half_the_heat": 0.55}, "frequency_below_which_heat_is_carried_cm-1": {"50%": 38, "90%": 128}, "percent_of_heat_by_frequency_cm-1": {"0 to 25": 29, "25 to 50": 37, "50 to 75": 8, "75 to 100": 5, "100 to 125": 9, "125 to 150": 4, "150 to 175": 1, "175 to 200": 1, "200 to 225": 2, "over 225": 4}, "percent_of_heat_by_branch": {"1": 25, "2": 29, "3": 18, "4": 1, "5": 0, "6": 0, "7 to 42": 26}, "modes_that_carry_the_most_heat": [{"branch": 2, "at": "q = (1/9, 0, 0)", "equivalent_wavevectors": 2, "frequency_cm-1": 15, "speed_km_per_s": 2.9, "lifetime_ps": 270, "percent_of_heat": 3.4}, {"branch": 2, "at": "q = (0, 0, 1/5)", "equivalent_wavevectors": 2, "frequency_cm-1": 18, "speed_km_per_s": 2.7, "lifetime_ps": 190, "percent_of_heat": 3.0}, {"branch": 3, "at": "q = (0, 0, 1/5)", "equivalent_wavevectors": 2, "frequency_cm-1": 30, "speed_km_per_s": 4.5, "lifetime_ps": 63, "percent_of_heat": 2.8}, {"branch": 3, "at": "q = (0, 1/7, 0)", "equivalent_wavevectors": 2, "frequency_cm-1": 32, "speed_km_per_s": 4.9, "lifetime_ps": 53, "percent_of_heat": 2.8}, {"branch": 3, "at": "q = (1/9, 0, 0)", "equivalent_wavevectors": 2, "frequency_cm-1": 25, "speed_km_per_s": 4.7, "lifetime_ps": 68, "percent_of_heat": 2.3}, {"branch": 2, "at": "q = (1/9, 1/7, 1/5)", "equivalent_wavevectors": 8, "frequency_cm-1": 28, "speed_km_per_s": 2.5, "lifetime_ps": 54, "percent_of_heat": 2.2}, {"branch": 2, "at": "q = (0, 1/7, 1/5)", "equivalent_wavevectors": 4, "frequency_cm-1": 22, "speed_km_per_s": 2.3, "lifetime_ps": 110, "percent_of_heat": 2.1}, {"branch": 3, "at": "q = (1/9, 1/7, 0)", "equivalent_wavevectors": 4, "frequency_cm-1": 38, "speed_km_per_s": 4.5, "lifetime_ps": 28, "percent_of_heat": 2.0}], "heat_capacity_weighted_anharmonic_linewidth_percent_of_frequency": 1.4, "cubic_forces_at_classical_thermal_displacements_percent_of_harmonic": 16, "four_phonon_percent_of_heat_carrying_phonons_scattering": 8, "tunnelling_percent_of_conductivity": 3}, "ground_state": {"method": "r²SCAN", "program": "dft", "energy_above_hull_meV_per_atom": 0, "magnetic_order": "none"}, "notes_on_the_results": {"notes": ["The conductivity would be 9% higher without four-phonon scattering, and unchanged in the relaxation-time approximation.", "Our own correction for the longest sound waves, which phono3py's mesh samples poorly, gives 15% of the conductivity.", "The grains' walls are taken to scatter every phonon. The conductivity in grains includes 0.15 W/(m K) of tunnelling, which was calculated again with the walls' scattering added to the modes' widths. The values by axis within one grain include tunnelling.", "Tunnelling isn't calculated again for the mean values without four-phonon scattering and with one isotope of each element, but is held at 0.15 W/(m K).", "By the fitted force constants, the lowest optical mode at Γ is 74 cm⁻¹, moving the atoms mostly along a, with 98% of its kinetic energy on Ag; and the lowest mode of the waves that double the cell, at q = (1/2, 0, 1/2), is 42 cm⁻¹, moving the atoms mostly along b, with 40% of its kinetic energy on Sn, 31% on Ag and 21% on S (14% on S2). A mode can be low because its atoms are heavy, so these shares needn't show which atom is held most loosely.", "A separate calculation of its harmonic spectrum, by frozen waves, found no imaginary mode at its own wavevectors."]}, "run_times": {"this_property": ["Drawing of randomly displaced supercells: 1 s on 4 vCPUs (AMD EPYC).", "r²SCAN single point, 104 runs: from 7 s (42 atoms, 9 k-points) to 27 s (42 atoms, 32 k-points) on 16 vCPUs (AMD EPYC), summing to 28 min.", "r²SCAN DFPT permittivity and Born charges with their ground state (14 atoms, 72 k-points, further k-points of its own for the field's response): 52 s on 16 vCPUs (AMD EPYC).", "phono3py and FourPhonon, phonon Boltzmann transport with three-phonon scattering and randomly sampled four-phonon processes, after a fit of force constants to given forces (14 atoms, 630 three-phonon q-points): 4.5 min on 16 vCPUs (AMD EPYC).", "Together these used 9.0 vCPU-hours."]}}